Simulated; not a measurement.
{"property": "cleavage with guests", "host": "Mo", "host_structure": "bcc", "plane": "(1 0 0)", "guest": "Zr on Mo sites", "coverage": "2.52 per nm², which is 1 in 4 of the plane's own cells", "series": ["The cleavage of bcc Mo on (1 0 0), with guests on Mo sites, 1 in 4 cells", "The cleavage of bcc Mo on (1 0 0), with Zr on Mo sites"], "definition": "The guests lie in an ordered sheet at the cut. The work of separation is the energy to part the crystal at a cut, per unit area, and so is the sum of the two new faces' energies. The rigid one moves the two sides apart with no atom relaxed, and the traction is its slope with the opening. The relaxed work's change for each guest is the guest's energy on the new face less that in the crystal, which is the segregation energy in Rice and Wang's theory of embrittlement. A negative one weakens the crystal. The number of guests is fixed, as in a fast fracture, and every cell is neutral. The relaxed work takes them from their lowest form in the crystal to their lowest on a face, and the rigid one parts the crystal as it has relaxed around them. The rigid values are those of one cut. The cut one layer further along, or one that leaves the guests on the other half, can be weaker. Other defects of the same atoms in the crystal, such as an interstitial guest beside a vacancy, weren't searched, and may be lower. The z axis is the plane's normal, so a slab's upper face is (1 0 0).", "method": "r²SCAN in VASP 6.6.1 (a patched build), on 40 sites that are 15.8 Å thick, in a cell of 6.30 × 6.30 Å, with about 12.5 Å of vacuum once they're apart. The learned potential PET-MAD ranked the plane's cuts, of which r²SCAN's lowest was taken, and searched the clean faces for a reconstruction in this cell. It then relaxed the guest from the faces' outermost Mo sites, and from each sort of Mo site in the crystal, in 22 relaxations. r²SCAN relaxed the lowest forms, and every value and structure here is DFT's. In the crystal the plane's lattice and the cell's lean were held, and its height relaxed on the coarser mesh, so the traction at no opening isn't quite zero. Moments were tried with the guest in the crystal and on a face. In the guest's relaxations, the host's own atoms were given moments only on a face whose clean form has some. Proposed forms in which a layer peels off, or a whole dense plane of a clean face slides onto other sites, were left out, since in a metastable crystal they begin another phase. The slab's middle, with 8 of its atoms, was held as in the crystal. The rest was relaxed on 18 k-points, and the energy is on 49 k-points, with Methfessel–Paxton smearing of 0.16 eV and, where its faces differ, a dipole correction. A relaxation had that only if the slab has a gap and its two vacuum levels differ by over 1 eV. The closed cell has the same points in the plane, and its cut was opened by lengthening its third vector, with fewer points along that as it opens, which can move the curve's tail by up to 3% of the work. All values are from plane waves to 600 eV and the PAW datasets Mo_sv_GW and Zr_sv_GW. Stresses were corrected for the basis's Pulay stress. Moments, parallel on each face, were tried on any d elements among the atoms that lose bonds. A magnetic state is given if it's over 4 meV lower, so where moments are just setting in, a traction can be too high by a few per cent of the peak. PBEsol, RPBE and r²SCAN+rVV10 repeated the key energies, and the traction at r²SCAN's peak, as single points on its structures, strained to their own lattices, but for r²SCAN+rVV10, which is on r²SCAN's. The other functionals had the starting moments of r²SCAN's magnetic states, and tried no others. Bader's charges are from critic2. Neighbours are listed out to 3.33 Å, or to 1.22 times the nearest one's distance if that is more, and gaps are those on the k-mesh. There is no spin–orbit coupling, zero-point motion or temperature.", "known_errors": "On the cases calculated so far, the main method missed its check against published measurements, most of them taken from abstracts or at second hand: against solutes' measured enthalpies of segregation to elements' surfaces, the sign was right in 63 of 69. The size was off by 85% (0.33 eV) at the median of 30, and typically 1.7 times the measured one, and the order was right in 87% of the pairs whose measurements differ by over 30%. In a few tests, a finer k-mesh, a thicker slab or single points in a second code, our DFT code, moved a guest's change in the relaxed work by about 0.01 eV, or under 1% of its cell's work. A harder search of 9 random cases moved none by over 0.01 eV. Those forms are included, but a face, or a guest on a site, may have a lower one too. The changes in the rigid work and the traction depend far more on the guest's form, and on how it lies to the cut: with N in AlN, two equally low forms give the first as 0.0 and −1.0 eV. ", "doubts": ["Some of these results are doubtful; see the notes after them."], "change_in_the_relaxed_work_eV_per_guest": {"r2SCAN": -1.13, "PBEsol": -1.14, "RPBE": -1.02, "r2SCAN+rVV10": -1.19}, "agreement_on_that_change": "The methods agree on the sign. They span 0.17 eV, or 15% of their mean size.", "change_in_the_relaxed_work_percent": {"r2SCAN": -6.7, "PBEsol": -6.6, "RPBE": -6.8, "r2SCAN+rVV10": -6.4}, "change_in_the_rigid_work_eV_per_guest": {"r2SCAN": -1.19, "PBEsol": -1.13, "RPBE": -1.03, "r2SCAN+rVV10": -1.24}, "change_in_the_peak_traction_percent": {"r2SCAN": -7.3, "PBEsol": -6.9, "RPBE": -7.4, "r2SCAN+rVV10": -7.2}, "agreement_on_the_traction's_change": "The methods agree on the sign. They span 0.5 percentage points, or 7% of their mean size.", "relaxed_work_of_separation_J_per_m2": {"with_guests": {"r2SCAN": 6.35, "PBEsol": 6.61, "RPBE": 5.55, "r2SCAN+rVV10": 7.0}, "clean": {"r2SCAN": 6.81, "PBEsol": 7.08, "RPBE": 5.96, "r2SCAN+rVV10": 7.48}}, "peak_traction_GPa": {"with_guests": {"r2SCAN": 39.8, "PBEsol": 39.3, "RPBE": 34.4, "r2SCAN+rVV10": 41.4}, "clean": {"r2SCAN": 42.9, "PBEsol": 42.2, "RPBE": 37.1, "r2SCAN+rVV10": 44.6}}, "cut": {"bonds_broken_in_the_cell": "16 Mo–Mo of 2.73 Å, 8 Mo–Mo of 3.15 Å", "outermost_atoms": "4 Mo on both faces", "gap_between_its_atomic_planes_ang": 1.58}, "perfect_crystal_r2SCAN": {"space_group": "Im-3m (229)", "conventional_cell_to_which_the_indices_refer": {"a_ang": 3.151}, "atoms": [{"element": "Mo", "neighbours_ang": "8 Mo at 2.729, 6 Mo at 3.151", "bader_charge_e": 0.0}]}, "guest_in_the_crystal_r2SCAN": {"distance_from_the_cut's_middle_ang": 0.81, "neighbours_ang": "8 Mo at 2.777, 4 Mo at 3.151, 2 Mo at 3.191", "bader_charge_e": 1.17, "expansion_along_the_normal_ang": 0.07, "starts_on_the_coarser_mesh": [{"start": "one of the search's", "ended": "as the one given"}], "structure": {"cell_ang": [[6.303, 0.0, 0.0], [0.0, 6.303, 0.0], [0.0, 0.0, 15.831]], "atoms_ang": ["Mo 1.555 -1.555 0.826", "Mo 3.151 -3.151 2.399", "Mo 4.726 -4.726 3.974", "Mo 6.303 -6.303 5.537", "Mo 7.878 -7.878 7.124", "Mo 9.454 -9.454 8.695", "Mo 11.029 -11.029 10.274", "Mo 12.606 -12.606 11.881", "Mo 14.161 -14.161 13.422", "Mo 1.555 1.555 0.826", "Mo 3.151 0.000 2.395", "Mo 4.726 -1.577 3.974", "Mo 6.303 -3.151 5.547", "Mo 7.878 -4.727 7.124", "Mo 9.454 -6.303 8.701", "Mo 11.029 -7.879 10.274", "Mo 12.606 -9.454 11.853", "Mo 14.161 -11.050 13.422", "Mo 15.757 -12.606 15.039", "Mo 4.747 -1.555 0.826", "Mo 6.303 -3.151 2.395", "Mo 7.879 -4.726 3.974", "Mo 9.454 -6.303 5.547", "Mo 11.030 -7.878 7.124", "Mo 12.606 -9.454 8.701", "Mo 14.182 -11.029 10.274", "Mo 15.757 -12.606 11.853", "Mo 17.353 -14.161 13.422", "Mo 18.908 -15.757 15.039", "Mo 4.747 1.555 0.826", "Mo 6.303 0.000 2.367", "Mo 7.879 -1.577 3.974", "Mo 9.454 -3.151 5.553", "Mo 11.030 -4.727 7.124", "Mo 12.606 -6.303 8.711", "Mo 14.182 -7.879 10.274", "Mo 15.757 -9.454 11.848", "Mo 17.353 -11.050 13.422", "Mo 18.908 -12.606 15.039", "Zr 15.757 -15.757 15.039"]}}, "guest_on_a_face_r2SCAN": {"face": "upper", "height_over_the_host's_outermost_atom_ang": 0.4, "neighbours_ang": "3 Mo at 2.886, 1 Mo at 2.895, 2 Mo at 3.009, 2 Mo at 3.360, 1 Mo at 3.391", "bader_charge_e": 1.02, "work_function_eV": {"upper_face": 3.72, "lower_face": 4.0}, "starts_on_the_coarser_mesh": [{"start": "one of the search's", "ended": "as the one given"}], "structure": {"cell_ang": [[6.303, 0.0, 0.0], [0.0, 6.303, 0.0], [0.0, 0.0, 26.7]], "atoms_ang": ["Mo 1.750 -1.400 6.366", "Mo 3.144 -3.160 7.801", "Mo 4.732 -4.723 9.408", "Mo 6.306 -6.301 10.968", "Mo 7.879 -7.879 12.553", "Mo 9.455 -9.455 14.128", "Mo 11.028 -11.038 15.707", "Mo 12.597 -12.615 17.286", "Mo 14.180 -14.173 18.872", "Mo 1.403 1.402 6.367", "Mo 3.166 0.012 7.800", "Mo 4.728 -1.576 9.408", "Mo 6.306 -3.148 10.964", "Mo 7.879 -4.728 12.553", "Mo 9.455 -6.303 14.128", "Mo 11.024 -7.885 15.698", "Mo 12.613 -9.452 17.259", "Mo 14.167 -11.045 18.887", "Mo 15.895 -12.439 20.271", "Mo 4.556 -1.747 6.368", "Mo 6.316 -3.137 7.800", "Mo 7.878 -4.729 9.406", "Mo 9.458 -6.301 10.964", "Mo 11.030 -7.879 12.553", "Mo 12.606 -9.455 14.128", "Mo 14.180 -11.032 15.710", "Mo 15.760 -12.599 17.259", "Mo 17.318 -14.197 18.845", "Mo 19.076 -15.620 20.271", "Mo 4.903 1.749 6.366", "Mo 6.296 -0.007 7.801", "Mo 7.883 -1.572 9.408", "Mo 9.455 -3.151 10.966", "Mo 11.030 -4.728 12.553", "Mo 12.606 -6.303 14.128", "Mo 14.174 -7.881 15.707", "Mo 15.751 -9.461 17.310", "Mo 17.342 -11.032 18.872", "Mo 18.726 -12.789 20.299", "Zr 15.747 -15.768 20.701"]}}, "clean_slab_r2SCAN": {"work_function_eV": 3.97, "largest_move_from_the_crystal's_sites_ang": 0.27, "gain_over_the_plane's_own_cell_by_reconstructing_J_per_m2": 0.15}, "rigid_opening_with_guests_r2SCAN": {"columns": ["opening_ang", "energy_J_per_m2", "traction_GPa", "largest_moment_muB"], "rows": ["0 | 0.0 | -0.04 | –", "0.25 | 0.422 | 28.9 | –", "0.45 | 1.106 | 37.9 | –", "0.65 | 1.891 | 39.8 | –", "0.9 | 2.856 | 36.7 | –", "1.4 | 4.431 | 26.5 | –", "2.2 | 5.921 | 12.1 | 0.87", "apart | 7.092 | – | 1.08"]}, "rigid_opening_clean_r2SCAN": {"columns": ["opening_ang", "energy_J_per_m2", "traction_GPa", "largest_moment_muB"], "rows": ["0 | 0.0 | -0.46 | –", "0.25 | 0.418 | 31.0 | –", "0.45 | 1.153 | 40.9 | –", "0.65 | 2.0 | 42.9 | –", "0.9 | 3.052 | 40.6 | –", "1.4 | 4.792 | 29.3 | –", "2.2 | 6.391 | 12.4 | 0.62", "apart | 7.573 | – | 0.74"]}, "notes_on_the_results": {"doubts": ["From either of two starts, a single point for PBEsol's value kept under half the moments of the state that it repeats, so it may be another magnetic state's.", "From either of two starts, a single point for RPBE's value kept under half the moments of the state that it repeats, so it may be another magnetic state's.", "r²SCAN gave the host's atoms at the faces moments of up to 1.08 μB, though the crystal isn't a magnet. It tends to overstate metals' magnetism."]}, "run_times": ["r²SCAN relaxation of the crystal, in VASP (1 atoms): 178 s on 16 vCPUs (AMD EPYC).", "a search of cuts and their faces on the learned potential PET-MAD (10 atoms): 68 s on 16 vCPUs (Intel Xeon).", "r²SCAN relaxation of a slab, in VASP (10 atoms): 504 s on 16 vCPUs (AMD EPYC).", "r²SCAN trial of moments, in VASP (10 atoms): 2,384 s on 16 vCPUs (AMD EPYC).", "r²SCAN relaxation of a slab, from a shake, in VASP (10 atoms): 1,091 s on 16 vCPUs (AMD EPYC).", "a search of faces in a wider cell on the learned potential PET-MAD (40 atoms): 252 s on 16 vCPUs (Intel Xeon).", "r²SCAN relaxation of a slab, in VASP, 3 runs (40 atoms): 1,081 to 6,565 s each on 32 vCPUs (AMD EPYC, Intel Xeon).", "r²SCAN trial of moments, in VASP, 3 runs (40 atoms): 2,744 to 6,161 s each on 32 vCPUs (AMD EPYC).", "r²SCAN relaxation of a slab, from a shake, in VASP (40 atoms): 6,433 s on 32 vCPUs (AMD EPYC).", "a search of a guest's sites on the learned potential PET-MAD (40 atoms): 64 s on 16 vCPUs (AMD EPYC).", "r²SCAN single point of the closed cell, in VASP, 3 runs (40 atoms): 1,000 to 1,833 s each on 32 vCPUs (AMD EPYC).", "r²SCAN single point of a slab, in VASP, 4 runs (40 atoms): 3,921 to 35,575 s each on 32 vCPUs (AMD EPYC, Intel Xeon).", "r²SCAN single point of a partly opened cut, in VASP, 12 runs (40 atoms): 1,356 to 9,054 s each on 32 vCPUs (AMD EPYC, Intel Xeon).", "PBEsol relaxation of the crystal, in VASP (1 atoms): 78 s on 16 vCPUs (AMD EPYC).", "PBEsol single point of the closed cell, in VASP, 2 runs (40 atoms): 853 to 855 s each on 32 vCPUs (AMD EPYC, Intel Xeon).", "PBEsol single point of a slab, in VASP, 6 runs (40 atoms): 1,994 to 4,519 s each on 32 vCPUs (AMD EPYC).", "PBEsol single point of a partly opened cut, in VASP, 2 runs (40 atoms): 907 to 1,272 s each on 32 vCPUs (AMD EPYC, Intel Xeon).", "RPBE relaxation of the crystal, in VASP (1 atoms): 36 s on 16 vCPUs (AMD EPYC).", "RPBE single point of the closed cell, in VASP, 2 runs (40 atoms): 942 to 1,191 s each on 32 vCPUs (AMD EPYC, Intel Xeon).", "RPBE single point of a slab, in VASP, 6 runs (40 atoms): 1,734 to 7,604 s each on 32 vCPUs (AMD EPYC, Intel Xeon).", "RPBE single point of a partly opened cut, in VASP, 2 runs (40 atoms): 847 to 1,075 s each on 32 vCPUs (AMD EPYC, Intel Xeon).", "r²SCAN+rVV10 single point of the closed cell, in VASP, 2 runs (40 atoms): 1,224 to 1,521 s each on 32 vCPUs (AMD EPYC).", "r²SCAN+rVV10 single point of a slab, in VASP, 4 runs (40 atoms): 1,966 to 31,484 s each on 32 vCPUs (AMD EPYC, Intel Xeon).", "r²SCAN+rVV10 single point of a partly opened cut, in VASP, 2 runs (40 atoms): 1,623 to 1,639 s each on 32 vCPUs (AMD EPYC).", "r²SCAN relaxation of the crystal with its guest, in VASP (40 atoms): 2,275 s on 32 vCPUs (Intel Xeon)."]}